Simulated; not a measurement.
{"material": "P6₃/mmc Ru₂B₃(10-10) on I4₁/amd HfSiO₄(100)", "family": "metals on semiconductors and insulators", "design": {"substrate": "HfSiO4", "film": "Ru2B3", "fit": 1}, "method": "One abrupt interface between two stoichiometric slabs in vacuum, at 0 K, with the film strained to the substrate. Indices are on the axes of each space group's standard setting. Each crystal was relaxed beforehand in r²SCAN+rVV10 in VASP. The learned potential PET-MAD ranked its faces and endings, and with D3 chose the arrangement, and but for magnetic metals and some other magnets set the film's thinning and inner displacements and each slab's far face, which DFT holds as they are. r²SCAN+rVV10 in our DFT code (PAW, 480 eV, dipole correction) relaxed up to 6 Å on each side of the interface, and the same atoms of each slab alone, for up to three pairs of endings. The values are those of the pair with the highest work of separation less the cost of its two cuts, which is the potential's less what the bare slabs gain in DFT. Band edges are those of the unstrained bulk crystals in HSE06, plus any spin–orbit shift from r²SCAN in VASP, lined up by the atoms' potentials in each slab's middle, and followed to the interface along any field there.", "check_against_measurements": {"summary": "The barriers were compared with published measurements on 249 pairs, whatever face was measured and with a pair's two barriers related by its measured gap, and were 0.45 eV off for electrons and 0.53 for holes (root mean square), with the largest misses on wide gaps. Their differences between two substrates under one metal beat predicting none, though for electrons only narrowly without the gaps of over 5 eV, but those between two metals on one substrate didn't: they were 0.44 eV off against 0.38, though 70% of those measured at 0.2 eV or more had the right sign. The works were compared with those of 62 pairs, mostly from liquid drops on ceramics or glass and then raised by 28% (the median by which the solid metals' calculated surface energies exceed their liquids' measured surface tensions), and were 0.76 J/m² too high on average, most of all on nitrides, SiC and diamond, and their differences were worse than predicting none (1.04 against 0.54 J/m²). The dipole is unchecked. Where two metals' barriers were calculated to differ by 0.65 eV or more, the measured difference was typically a third of that, so a ranking of metals is the calculation's, and may not hold in real contacts. The 25 electron barriers that were calculated at 0.6 eV or less, with 1.5 eV or more for holes, were 0.5 eV too low on average. About a fifth of the library was added after this comparison: most of its magnets, ordered alloys and semimetals, every crystal of over 24 atoms, and those with Pr, Nd or a noble gas. Eleven electron barriers with those metals, seven of them Cr's, were then 0.77 eV off, or 0.43 without Cr on BN, which was 2.2 eV too low. Three more were stopped unfinished.", "properties": {"electron barrier": {"bar": "missed, with an error in a change of substrate of 0.63 eV, against a bar of 0.40 and 1.31 for predicting no change", "least_change_taken_as_resolved": "0.65 eV"}, "hole barrier": {"bar": "missed, with an error in a change of substrate of 0.80 eV, against a bar of 0.40 and 1.71 for predicting no change", "least_change_taken_as_resolved": "0.8 eV"}}, "failed": {"a barrier's change between two metals on one substrate": "an error of 0.44 eV, against a bar of 0.40 and 0.38 for predicting no change", "work of separation": "an error in a change of 1.04 J/m², against a bar of 0.45 and 0.54 for predicting no change"}}, "known_limit": "Against measurements of liquid metals on crystals with a gap, this method's works of separation did worse than predicting no change. They are those of ideal, clean faces, and can be many times the measured ones, above all on diamond, SiC and nitrides.", "warnings": ["Nothing tests how far the two crystals would react in time, or whether this interface could be grown. Other faces, endings or oxygen contents can give very different values."], "substrate": {"formula": "HfSiO4", "space_group": "I4_1/amd", "lattice_lengths_A": [6.557, 6.557, 5.963], "face": "(100)", "cells_in_the_ending": 1, "outer_planes_before_relaxing": "O₂, Hf₂Si₂O₄ at 1.2 Å, O₂ at 2.4 Å", "on_the_relaxed_bare_face": "each element's outermost atom lies at a depth of 0.0 Å for O, 1.1 Å for Si and 1.2 Å for Hf", "hse06_gap_eV": 7.29, "r2scan_rvv10_gap_without_spin_orbit_coupling_eV": 6.06, "spin_orbit_coupling_included": true, "bare_ionisation_energy_eV": 9.15, "bare_electron_affinity_eV": 1.87}, "film": {"formula": "Ru2B3", "space_group": "P6_3/mmc", "lattice_lengths_A": [2.907, 2.907, 12.76], "face": "(10-10)", "cells_in_the_ending": 1, "outer_planes_before_relaxing": "Ru₂B₃, Ru₂B₃ at 0.8 Å, Ru₂B₃ at 2.5 Å", "on_the_relaxed_bare_face": "each element's outermost atom lies at a depth of 0.0 Å for B and 0.0 Å for Ru", "note": "The lattice lengths are the unstrained crystal's, and the bare levels the strained film's.", "bare_work_function_eV": 5.13}, "fit": "2 cells of Ru₂B₃(10-10) on 2 of HfSiO₄(100), with [1-210] along [001], in 78.2 Å² and 244 atoms; the film is strained by +2.8% and +2.5% in the plane and −1.8% along its normal", "values": {"electron_barrier_eV": 2.62, "hole_barrier_eV": 4.67, "work_of_separation_J_per_m2": 1.31, "shortest_distance_across_A": 1.45, "interface_dipole_eV": 0.64}, "standard_errors": {}, "definitions": {"electron_barrier_eV": "The substrate's conduction edge less the Fermi level.", "hole_barrier_eV": "The Fermi level less the substrate's valence edge.", "work_of_separation_J_per_m2": "The energy to part the interface into two relaxed slabs, with the film still strained.", "shortest_distance_across_A": "The shortest distance between an atom of the substrate and one of the film.", "interface_dipole_eV": "How far joining raises the film's levels against the substrate's, from where a common vacuum level puts them."}, "search": ["the learned potential PET-MAD, with D3's dispersion, relaxed 32 placings, and has a work of separation of 1.36 J/m² for this one", "HfSiO₄ ends, before relaxing and in one cell of its face, in O₂, Hf₂Si₂O₄ at 1.2 Å, O₂ at 2.4 Å", "Ru₂B₃ ends, before relaxing and in one cell of its face, in Ru₂B₃, Ru₂B₃ at 0.8 Å, Ru₂B₃ at 2.5 Å"], "other_endings": [], "bonding": "shortest distance across 1.45 Å (B–O, the film's atom first); contacts within 1.17 times their covalent radii and 0.7 Å of both atoms' shortest: B–O 3.8 per nm² at 1.45–1.49 Å, Ru–O 2.6 per nm² at 2.31–2.32 Å, B–Hf 3.8 per nm² at 2.91–2.98 Å, Ru–Hf 5.1 per nm² at 3.28–3.46 Å", "structure": {"cell_A": [[5.963, 0.0, 0.0], [0.0, 13.114, 0.0], [0.0, 0.0, 44.8]], "symbols": "O O Hf Hf Si Si O O O O O O O O Hf Hf Si Si O O O O O O O O Hf Hf Si Si O O O O O O O O Hf Hf Si Si O O O O O O O O Hf Hf Si Si O O O O O O O O Hf Hf Si Si O O O O O O O O Hf Hf Si Si O O O O O O O O Hf Hf Si Si O O O O O O O O Hf Hf Si Si O O O O O O O O Hf Hf Si Si O O O O O O O O Hf Hf Si Si O O O O O O O O Hf Hf Si Si O O O O O O Ru Ru B B B Ru Ru B B B Ru Ru B B B Ru Ru B B B Ru Ru B B B Ru Ru B B B Ru Ru B B B Ru Ru B B B Ru Ru B B B Ru Ru B B B Ru Ru B B B Ru Ru B B B Ru Ru B B B Ru Ru B B B Ru Ru B B B Ru Ru B B B Ru Ru B B B Ru Ru B B B Ru Ru B B B Ru Ru B B B", "substrate_atoms": 144, "positions_from_the_learned_potential_A": [[4.72, 3.28, 6.95], [5.71, 0.0, 6.95], [1.42, 13.11, 8.19], [3.05, 3.28, 8.19], [5.93, 3.28, 8.01], [4.51, 13.11, 8.01], [1.11, 2.09, 8.0], [3.36, 1.18, 8.01], [1.11, 4.46, 8.0], [3.36, 5.37, 8.0], [5.49, 13.11, 9.36], [4.95, 3.28, 9.36], [1.88, 6.56, 10.21], [2.59, 3.28, 10.2], [4.49, 3.28, 11.41], [5.94, 6.56, 11.41], [2.97, 6.56, 11.42], [1.5, 3.28, 11.42], [4.04, 5.34, 11.42], [0.43, 4.49, 11.42], [4.04, 1.21, 11.42], [0.43, 2.06, 11.42], [2.57, 3.28, 12.63], [1.9, 6.56, 12.63], [4.89, 3.28, 13.48], [5.55, 6.56, 13.48], [1.49, 6.56, 14.7], [2.98, 3.28, 14.7], [0.0, 3.28, 14.7], [4.47, 6.56, 14.7], [1.08, 2.07, 14.7], [3.4, 1.21, 14.7], [1.08, 4.49, 14.7], [3.4, 5.34, 14.7], [5.55, 0.0, 15.91], [4.89, 3.28, 15.91], [1.9, 6.56, 16.76], [2.57, 3.28, 16.76], [4.47, 3.28, 17.98], [0.0, 6.56, 17.98], [2.98, 6.56, 17.98], [1.49, 3.28, 17.98], [4.06, 5.34, 17.98], [0.41, 4.49, 17.98], [4.06, 1.21, 17.98], [0.41, 2.07, 17.98], [2.57, 3.28, 19.19], [1.9, 6.56, 19.19], [4.89, 3.28, 20.04], [5.55, 6.56, 20.04], [1.5, 6.56, 21.21], [2.98, 3.27, 21.21], [5.96, 3.28, 21.25], [4.47, 6.56, 21.25], [1.07, 2.07, 21.27], [3.4, 1.21, 21.26], [1.07, 4.49, 21.28], [3.4, 5.35, 21.27], [5.53, 13.11, 22.49], [4.89, 3.28, 22.48], [1.89, 6.56, 23.33], [2.59, 3.28, 23.32], [4.47, 3.28, 24.54], [5.95, 0.0, 24.54], [2.96, 13.11, 24.5], [1.45, 3.31, 24.45], [4.08, 5.36, 24.54], [0.37, 4.5, 24.47], [4.03, 1.22, 24.54], [0.4, 2.08, 24.48], [2.49, 3.47, 25.7], [1.86, 0.01, 25.69], [4.72, 9.83, 6.95], [5.71, 6.56, 6.95], [1.42, 6.56, 8.19], [3.05, 9.83, 8.19], [5.93, 9.83, 8.01], [4.51, 6.55, 8.01], [1.11, 8.65, 8.0], [3.36, 7.74, 8.01], [1.11, 11.02, 8.0], [3.36, 11.93, 8.0], [5.49, 6.56, 9.36], [4.95, 9.84, 9.36], [1.88, 13.11, 10.21], [2.59, 9.84, 10.2], [4.49, 9.84, 11.41], [5.94, 13.11, 11.41], [2.97, 13.11, 11.42], [1.5, 9.83, 11.42], [4.04, 11.9, 11.42], [0.43, 11.05, 11.42], [4.04, 7.77, 11.42], [0.43, 8.62, 11.42], [2.57, 9.84, 12.63], [1.9, 13.11, 12.63], [4.89, 9.84, 13.48], [5.55, 13.11, 13.48], [1.49, 13.11, 14.7], [2.98, 9.84, 14.7], [0.0, 9.84, 14.7], [4.47, 13.11, 14.7], [1.08, 8.62, 14.7], [3.4, 7.77, 14.7], [1.08, 11.05, 14.7], [3.4, 11.9, 14.7], [5.55, 6.56, 15.91], [4.89, 9.84, 15.91], [1.9, 13.11, 16.76], [2.57, 9.84, 16.76], [4.47, 9.84, 17.98], [0.0, 13.11, 17.98], [2.98, 13.11, 17.98], [1.49, 9.84, 17.98], [4.06, 11.9, 17.98], [0.41, 11.05, 17.98], [4.06, 7.77, 17.98], [0.41, 8.62, 17.98], [2.57, 9.84, 19.19], [1.9, 13.11, 19.19], [4.89, 9.84, 20.04], [5.55, 13.11, 20.04], [1.49, 0.0, 21.22], [2.98, 9.84, 21.21], [5.96, 9.84, 21.25], [4.47, 13.11, 21.25], [1.07, 8.62, 21.28], [3.4, 7.77, 21.27], [1.07, 11.05, 21.27], [3.4, 11.9, 21.26], [5.54, 6.56, 22.48], [4.89, 9.84, 22.48], [1.9, 13.11, 23.29], [2.59, 9.84, 23.32], [4.47, 9.83, 24.53], [5.94, 6.56, 24.5], [3.0, 6.55, 24.5], [1.45, 9.8, 24.45], [4.03, 11.9, 24.55], [0.4, 11.03, 24.5], [4.07, 7.76, 24.54], [0.36, 8.61, 24.47], [2.49, 9.62, 25.7], [1.9, 6.55, 25.71], [3.6, 5.06, 37.84], [3.6, 8.02, 37.83], [3.6, 13.1, 37.78], [3.6, 10.16, 37.85], [3.6, 2.92, 37.85], [2.11, 1.42, 37.18], [2.11, 11.66, 37.18], [2.11, 6.54, 37.34], [2.11, 9.45, 37.29], [2.11, 3.63, 37.29], [2.11, 5.09, 35.51], [2.11, 7.99, 35.51], [2.11, 13.1, 35.5], [2.11, 10.22, 35.52], [2.11, 2.87, 35.53], [0.61, 1.43, 34.69], [0.62, 11.65, 34.69], [0.62, 6.54, 34.71], [0.62, 9.43, 34.72], [0.62, 3.66, 34.73], [3.6, 5.09, 33.06], [3.6, 7.99, 33.06], [3.6, 13.1, 33.06], [3.6, 10.21, 33.05], [3.6, 2.87, 33.05], [2.1, 1.44, 32.24], [2.11, 11.65, 32.24], [2.11, 6.54, 32.24], [2.11, 9.43, 32.25], [2.11, 3.65, 32.25], [2.1, 5.1, 30.59], [2.1, 7.98, 30.59], [2.09, 13.1, 30.61], [2.1, 10.2, 30.58], [2.1, 2.89, 30.58], [0.6, 1.45, 29.8], [0.61, 11.63, 29.8], [0.62, 6.54, 29.74], [0.62, 9.42, 29.74], [0.62, 3.67, 29.74], [3.61, 5.08, 28.11], [3.61, 8.0, 28.11], [3.64, 13.1, 28.13], [3.56, 10.22, 28.1], [3.56, 2.86, 28.1], [2.1, 1.36, 27.49], [2.1, 11.72, 27.49], [2.09, 6.54, 27.14], [2.18, 9.49, 27.13], [2.18, 3.59, 27.13], [0.61, 5.06, 37.84], [0.61, 8.02, 37.83], [0.62, 13.1, 37.78], [0.61, 10.16, 37.85], [0.62, 2.92, 37.85], [5.09, 1.42, 37.18], [5.09, 11.66, 37.18], [5.09, 6.54, 37.34], [5.09, 9.45, 37.29], [5.09, 3.63, 37.29], [5.09, 5.09, 35.51], [5.09, 7.99, 35.51], [5.09, 13.1, 35.5], [5.09, 10.22, 35.52], [5.09, 2.87, 35.53], [3.6, 1.43, 34.69], [3.6, 11.65, 34.69], [3.6, 6.54, 34.71], [3.6, 9.43, 34.72], [3.6, 3.66, 34.73], [0.61, 5.09, 33.06], [0.62, 7.99, 33.06], [0.62, 13.1, 33.06], [0.62, 10.21, 33.05], [0.62, 2.87, 33.05], [5.09, 1.44, 32.24], [5.09, 11.65, 32.24], [5.09, 6.54, 32.24], [5.09, 9.43, 32.25], [5.09, 3.65, 32.25], [5.09, 5.1, 30.6], [5.09, 7.98, 30.6], [5.09, 13.1, 30.61], [5.09, 10.2, 30.58], [5.09, 2.89, 30.58], [3.6, 1.44, 29.81], [3.6, 11.64, 29.81], [3.59, 6.54, 29.76], [3.6, 9.41, 29.77], [3.6, 3.67, 29.77], [0.61, 5.08, 28.08], [0.61, 8.0, 28.08], [0.58, 13.1, 28.16], [0.68, 10.19, 28.0], [0.67, 2.89, 28.0], [5.09, 1.46, 27.41], [5.09, 11.63, 27.41], [5.09, 6.54, 27.62], [5.08, 9.5, 27.38], [5.08, 3.58, 27.36]], "relaxed_positions_A": [[4.72, 3.28, 6.95], [5.71, 0.0, 6.95], [1.42, 13.11, 8.19], [3.05, 3.28, 8.19], [5.93, 3.28, 8.01], [4.51, 13.11, 8.01], [1.11, 2.09, 8.0], [3.36, 1.18, 8.01], [1.11, 4.46, 8.0], [3.36, 5.37, 8.0], [5.49, 13.11, 9.36], [4.95, 3.28, 9.36], [1.88, 6.56, 10.21], [2.59, 3.28, 10.2], [4.49, 3.28, 11.41], [5.94, 6.56, 11.41], [2.97, 6.56, 11.42], [1.5, 3.28, 11.42], [4.04, 5.34, 11.42], [0.43, 4.49, 11.42], [4.04, 1.21, 11.42], [0.43, 2.06, 11.42], [2.57, 3.28, 12.63], [1.9, 6.56, 12.63], [4.89, 3.28, 13.48], [5.55, 6.56, 13.48], [1.49, 6.56, 14.7], [2.98, 3.28, 14.7], [0.0, 3.28, 14.7], [4.47, 6.56, 14.7], [1.08, 2.07, 14.7], [3.4, 1.21, 14.7], [1.08, 4.49, 14.7], [3.4, 5.34, 14.7], [5.55, 0.0, 15.91], [4.89, 3.28, 15.91], [1.9, 6.56, 16.76], [2.57, 3.28, 16.76], [4.47, 3.28, 17.98], [0.0, 6.56, 17.98], [2.98, 6.56, 17.98], [1.49, 3.28, 17.98], [4.06, 5.34, 17.98], [0.41, 4.49, 17.98], [4.06, 1.21, 17.98], [0.41, 2.07, 17.98], [2.57, 3.28, 19.19], [1.9, 6.56, 19.19], [4.89, 3.28, 20.04], [5.55, 6.56, 20.04], [1.49, 6.56, 21.25], [2.99, 3.27, 21.25], [5.96, 3.28, 21.26], [4.48, 6.56, 21.26], [1.08, 2.07, 21.25], [3.4, 1.21, 21.25], [1.07, 4.49, 21.26], [3.4, 5.34, 21.26], [5.54, 13.11, 22.49], [4.88, 3.27, 22.47], [1.89, 6.56, 23.33], [2.58, 3.28, 23.32], [4.47, 3.27, 24.55], [5.96, -0.0, 24.62], [2.98, 13.11, 24.5], [1.45, 3.32, 24.47], [4.09, 5.35, 24.49], [0.36, 4.5, 24.46], [4.04, 1.23, 24.5], [0.42, 2.08, 24.48], [2.5, 3.55, 25.69], [1.89, 0.0, 25.7], [4.72, 9.83, 6.95], [5.71, 6.56, 6.95], [1.42, 6.56, 8.19], [3.05, 9.83, 8.19], [5.93, 9.83, 8.01], [4.51, 6.55, 8.01], [1.11, 8.65, 8.0], [3.36, 7.74, 8.01], [1.11, 11.02, 8.0], [3.36, 11.93, 8.0], [5.49, 6.56, 9.36], [4.95, 9.84, 9.36], [1.88, 13.11, 10.21], [2.59, 9.84, 10.2], [4.49, 9.84, 11.41], [5.94, 13.11, 11.41], [2.97, 13.11, 11.42], [1.5, 9.83, 11.42], [4.04, 11.9, 11.42], [0.43, 11.05, 11.42], [4.04, 7.77, 11.42], [0.43, 8.62, 11.42], [2.57, 9.84, 12.63], [1.9, 13.11, 12.63], [4.89, 9.84, 13.48], [5.55, 13.11, 13.48], [1.49, 13.11, 14.7], [2.98, 9.84, 14.7], [0.0, 9.84, 14.7], [4.47, 13.11, 14.7], [1.08, 8.62, 14.7], [3.4, 7.77, 14.7], [1.08, 11.05, 14.7], [3.4, 11.9, 14.7], [5.55, 6.56, 15.91], [4.89, 9.84, 15.91], [1.9, 13.11, 16.76], [2.57, 9.84, 16.76], [4.47, 9.84, 17.98], [0.0, 13.11, 17.98], [2.98, 13.11, 17.98], [1.49, 9.84, 17.98], [4.06, 11.9, 17.98], [0.41, 11.05, 17.98], [4.06, 7.77, 17.98], [0.41, 8.62, 17.98], [2.57, 9.84, 19.19], [1.9, 13.11, 19.19], [4.89, 9.84, 20.04], [5.55, 13.11, 20.04], [1.48, -0.0, 21.26], [2.99, 9.84, 21.25], [5.96, 9.84, 21.26], [4.48, 13.11, 21.27], [1.07, 8.62, 21.26], [3.4, 7.77, 21.26], [1.08, 11.04, 21.25], [3.4, 11.9, 21.25], [5.56, 6.56, 22.47], [4.88, 9.84, 22.47], [1.91, 13.11, 23.29], [2.58, 9.84, 23.32], [4.47, 9.84, 24.55], [5.94, 6.56, 24.54], [3.01, 6.56, 24.49], [1.45, 9.79, 24.47], [4.04, 11.88, 24.5], [0.42, 11.03, 24.48], [4.09, 7.76, 24.49], [0.36, 8.61, 24.45], [2.5, 9.55, 25.69], [1.93, 6.55, 25.71], [3.64, 5.07, 37.84], [3.64, 8.03, 37.84], [3.64, 13.11, 37.78], [3.64, 10.17, 37.85], [3.64, 2.92, 37.85], [2.15, 1.43, 37.18], [2.15, 11.67, 37.18], [2.15, 6.55, 37.34], [2.15, 9.46, 37.29], [2.15, 3.64, 37.29], [2.15, 5.1, 35.51], [2.15, 8.0, 35.51], [2.15, 13.11, 35.5], [2.15, 10.22, 35.52], [2.15, 2.88, 35.53], [0.66, 1.44, 34.69], [0.66, 11.66, 34.69], [0.66, 6.55, 34.71], [0.66, 9.43, 34.72], [0.66, 3.67, 34.73], [3.64, 5.1, 33.07], [3.64, 8.0, 33.06], [3.64, 13.11, 33.06], [3.64, 10.22, 33.05], [3.64, 2.88, 33.05], [2.15, 1.44, 32.24], [2.15, 11.66, 32.24], [2.15, 6.55, 32.24], [2.15, 9.44, 32.25], [2.15, 3.66, 32.25], [2.15, 5.11, 30.59], [2.15, 7.99, 30.59], [2.14, 13.11, 30.59], [2.15, 10.2, 30.57], [2.15, 2.9, 30.58], [0.65, 1.47, 29.82], [0.65, 11.63, 29.82], [0.66, 6.55, 29.77], [0.67, 9.42, 29.73], [0.67, 3.68, 29.73], [3.65, 5.12, 28.11], [3.65, 7.98, 28.11], [3.71, 13.11, 28.14], [3.61, 10.2, 28.08], [3.61, 2.9, 28.08], [2.13, 1.37, 27.54], [2.13, 11.73, 27.54], [2.13, 6.55, 27.15], [2.23, 9.5, 27.15], [2.23, 3.6, 27.15], [0.66, 5.07, 37.84], [0.66, 8.03, 37.84], [0.66, 13.11, 37.78], [0.66, 10.17, 37.85], [0.66, 2.92, 37.85], [5.13, 1.43, 37.18], [5.13, 11.67, 37.18], [5.13, 6.55, 37.34], [5.13, 9.46, 37.29], [5.13, 3.64, 37.29], [5.13, 5.1, 35.51], [5.13, 8.0, 35.51], [5.13, 13.11, 35.5], [5.13, 10.22, 35.52], [5.13, 2.88, 35.53], [3.64, 1.44, 34.69], [3.64, 11.66, 34.69], [3.64, 6.55, 34.71], [3.64, 9.43, 34.72], [3.64, 3.67, 34.73], [0.66, 5.1, 33.07], [0.66, 8.0, 33.06], [0.66, 13.11, 33.06], [0.66, 10.22, 33.05], [0.66, 2.88, 33.05], [5.13, 1.44, 32.24], [5.13, 11.66, 32.24], [5.13, 6.55, 32.24], [5.13, 9.44, 32.25], [5.13, 3.66, 32.25], [5.13, 5.11, 30.6], [5.13, 7.99, 30.6], [5.14, 13.11, 30.59], [5.14, 10.2, 30.58], [5.13, 2.9, 30.58], [3.64, 1.46, 29.82], [3.64, 11.64, 29.82], [3.64, 6.55, 29.78], [3.64, 9.42, 29.76], [3.64, 3.68, 29.77], [0.66, 5.12, 28.08], [0.66, 7.98, 28.08], [0.59, 13.11, 28.17], [0.71, 10.16, 27.98], [0.71, 2.94, 27.98], [5.14, 1.48, 27.43], [5.14, 11.62, 27.43], [5.15, 6.55, 27.41], [5.11, 9.48, 27.36], [5.11, 3.62, 27.36]], "largest_force_eV_per_A": 0.046}, "run_times": ["structure search with the learned potential PET-MAD and D3 (244 atoms): 785 s on 16 vCPUs (AMD EPYC).", "r²SCAN+rVV10 potentials and edges of a bulk crystal in our DFT code (12 atoms): 7 s on 16 vCPUs (AMD EPYC).", "HSE06 band edges of a bulk crystal in our DFT code (12 atoms): 29 s on 16 vCPUs (Intel Xeon).", "r²SCAN+rVV10 relaxation of a slab in our DFT code, 3 runs (100 to 244 atoms): 128 to 1,702 s each on 16 vCPUs (Intel Xeon).", "r²SCAN+rVV10 single point of a slab in our DFT code (244 atoms): 329 s on 60 vCPUs (AMD EPYC).", "r²SCAN+rVV10 single point of a slab in our DFT code, 2 runs (100 to 144 atoms): 143 to 237 s each on 16 vCPUs (Intel Xeon)."]}